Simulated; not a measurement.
{"formula": "Y6MoSb2", "space_group": "P-62m", "property": "Bader charges", "method": {"name": "r²SCAN+rVV10, with Bader's analysis of the density", "program": "our DFT code", "known_error": "In our tests on over 100 crystals, our DFT code's and VASP's mean charges of an element differed by 0.01 e in the median, and by about 0.3 e at most, in perchlorates, where our DFT code's match a calculation with all the electrons."}, "notes": ["Sites are numbered by element in the order of the structure's list, and are given only where an element's atoms differ by 0.05 e or more.", "A Bader charge is not an oxidation state: in a salt it's usually smaller, and in an alloy it also counts how the atoms share the space.", "Our own script averages the atoms' charges, and gives any maximum of the density on a bond between two like atoms of a non-metal or metalloid to those atoms.", "Electrons between the atoms, as in an electride, count as an atom's unless the density has a maximum there.", "The values leave out spin–orbit coupling."], "caution": "The crystal's structure or ground state is in some doubt; see the notes after the results.", "structure": {"cell": {"a": 8.149, "c": 4.346}, "sites": [["Y", "3f", 0.4019, 0, 0], ["Y", "3g", 0.7609, 0, 0.5], ["Mo", "1a", 0, 0, 0], ["Sb", "2d", "1/3", "2/3", 0.5]], "relaxed_in": "r²SCAN+rVV10", "starting_structure": "a guess, made by putting other elements into another crystal's structure, and relaxing or resizing it with learned potentials"}, "values": {"mean_charges_e": {"Y": 1.31, "Mo": -3.62, "Sb": -2.13}, "charges_of_unlike_sites_e": {"Y1": 1.42, "Y2": 1.21}, "mean_basin_volumes_Å3": {"Y": 19.5, "Mo": 47.0, "Sb": 42.9}}, "ground_state": {"method": "r²SCAN+rVV10", "program": "our DFT code", "energy_above_hull_meV_per_atom": 41, "magnetic_order": "ferrimagnetic"}, "notes_on_the_results": {"notes": ["The remaining notes are on the crystal's structure and ground state.", "DFT often gives a metal weak moments that the real one lacks, so this one's may not be real."]}, "run_times": {"this_property": ["Our DFT code, r²SCAN+rVV10 single point with Bader charges (9 atoms, 432 k-points, spin-polarised): 65 s on 16 vCPUs (AMD EPYC)."]}}